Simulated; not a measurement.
{"property": "local vibrational modes of a defect", "host": "wurtzite AlN", "formula": "AlN", "defect": "Si on a site of Al paired with an interstitial N", "symbol": "Si_Al–N_i", "charge": "0", "space_group_of_the_host": "P6_3mc", "series": ["Local modes of an interstitial N paired with another defect, in wurtzite AlN", "Local modes of Si_Al–N_i in wurtzite AlN, by charge", "Local modes of Si_Al–N_i(0) across hosts"], "method": "Every value is calculated by DFT, and not measured, in the plane-wave PAW program VASP 6.6.1, and is in the meta-GGA r²SCAN unless it's under another method's name. The cell has 72 sites, on the lattice of r²SCAN in our DFT code, with one mean-value k-point, a cutoff of 500 eV and the PAW files Al, N_GW_new and Si. Each run began with a rough one in PBEsol. The form and spin that it starts from were the lowest at this charge in HSE06, in a search of many sites, shapes and spins in our DFT code, on an earlier build, in which this charge is stable for some Fermi levels. That leaves out states whose carrier spreads into the host's bands. Such a search misses a lower form in about 4% of cases. r²SCAN relaxed that start, and moved each light atom (N#1 and Si#2) by ±0.02 Å along three axes. The other force constants began as the perfect supercell's in r²SCAN, with guessed springs for new bonds. Those that a local mode needs were then calculated, by further moves along it, until at least 95% of it lay along calculated moves. That analysis is by our own code. To compare methods, the screened hybrid HSE06 and the GGAs PBEsol and RPBE were each set to relax the defect in that cell, and to move it there along the highest of those modes, up to three (only the highest of a degenerate set), allowing for a small change in their shape. All keep that one lattice. Each method's own would change its values. There is no dispersion term, spin–orbit coupling, temperature or zero-point expansion of the lattice.", "lab_check": "For modes of heavier atoms, r²SCAN passed a check against 45 measured lines in semiconductors, with none in an oxide. It found no mode for one. Its harmonic values of the rest were 2.0% off on average and 9% at worst, and its changes between defects in one host were 8% off, with the right sign in 269 of the 270 that were over 3%. HSE06 was about 2% off, and PBEsol and RPBE 3 to 4% too low. Over both H and heavier atoms, 45 isotope shifts were 4.6% off. Most of the measured lines were read in abstracts, reviews and tables, and no mode in a gap of the host's bands was among them.", "known_error": "In 95 defects in oxides, nitrides and other crystals with wide gaps, a cell of about twice this size changed local modes by 0.5% on average and 2.6% at most, but for one that relaxed otherwise. A 2×2×2 k-mesh changed those of about 120 defects by 0.2% on average and 3% at most. Harder PAW files at 950 eV changed 115 defects' modes by 0.5% on average and 7% at most. Moving every atom changed three defects' by at most 0.2%. A mode near a band's edge can count as local in one cell and not in another, and one can be missed if it's weakly localised, above all in a gap, or if it lies mostly on a displaced neighbour. Under 1,000 cm⁻¹ HSE06's values, which come from its forces, are now and then rough. ", "definitions": "A local mode here lies outside the perfect crystal's phonon bands (over 1% above their top, or in a gap and 2.5% clear of them), and has at least 30% of its kinetic energy on the light atoms and their neighbours. The defect's other atoms may have modes of their own, which are given apart, and only where they were calculated and lie over 2% above the bands. The point group is that of the atoms within about 3 Å of the defect, to 0.05 Å. Modes that it makes degenerate are given as one, at their mean, since the cell's shape and its k-points can split them, and can lower the point group too. Wavenumbers are harmonic unless they're called anharmonic, and are for each element's commonest isotope. Whether a mode shows in infrared absorption or Raman scattering isn't calculated. A light atom's force constants and own wavenumbers are with every other atom held, along its three principal axes, and aren't lines of a spectrum. Its quartiles are those of the wavenumbers among which its kinetic energy along that axis is shared once all atoms move. Inside the host's bands these are rough, since they rest mostly on the perfect crystal's force constants, and are no sharp lines. A small v is a vacancy.", "structure_in_r²SCAN": {"shape": "One Si lies 0.33 Å from a 4-fold site of Al, with 4 N at 1.65 to 1.77 Å. One N lies 0.93 Å from a 4-fold site of N, with 1 N at 1.48 Å, 1 Si at 1.65 Å and 3 Al at 2.03 to 2.12 Å. Those two atoms are 1.65 Å apart.", "point_group": "Cs", "atoms_Å": {"N#1": "0.000 0.000 0.000", "Si#2": "1.435 0.819 -0.061", "N#3": "-0.813 -0.489 -1.133", "N#4": "1.267 2.418 -0.786", "N#5": "2.737 -0.124 -0.788", "N#6": "1.413 0.805 1.713", "Al#7": "-0.321 -0.196 1.996", "Al#8": "-1.975 0.653 -0.229", "Al#9": "-0.409 -2.062 -0.231"}, "largest_force_left_eV/Å": 0.009}, "electrons_in_r²SCAN": {"net_spin_μB": 0, "least_gap_within_one_spin_at_the_k_point_eV": 4.41, "energies_of_other_net_spins_above_it_unrelaxed_eV": {"2 μB": 4.67}}, "top_of_the_host's_phonon_bands_in_r²SCAN": "898 cm⁻¹, from the force constants of a perfect cell of 160 sites. Those lack the long-range field of the longest longitudinal optical waves, which may lie higher, or in a gap. Without that field a gap among the optical bands can also close, and a mode in it then isn't listed.", "local_modes": [{"r²SCAN_wavenumber_cm⁻¹": 1208, "degeneracy": 1, "lies": "34% above the host's phonon bands", "motion": "N#1 moves to and fro between N#3 and Si#2, lengthening one distance as it shortens the other: an asymmetric stretch.", "shares_of_its_kinetic_energy": {"N#1": 0.66, "N#3": 0.22, "Si#2": 0.1}, "moves_for_a_longest_of_1": {"N#1": "0.81 0.47 0.36", "Si#2": "-0.24 -0.14 0.04", "N#3": "-0.22 -0.14 -0.51", "N#6": "-0.05 -0.03 -0.09"}, "changes_of_bonds_with_those_moves": {"N#1–N#3": 1.44, "N#1–Si#2": -1.19, "N#1–Al#7": -0.2, "N#1–Al#8": 0.67, "N#1–Al#9": 0.67, "Si#2–N#4": 0.14, "Si#2–N#5": 0.14, "Si#2–N#6": -0.14}, "direction_of_N#1's_move": "69° from the c axis", "isotopes_in_r²SCAN": [{"change": "¹⁵N in place of ¹⁴N at N#1", "wavenumber_cm⁻¹": 1181, "shift_cm⁻¹": -26.6}, {"change": "³⁰Si in place of ²⁸Si at Si#2", "wavenumber_cm⁻¹": 1204, "shift_cm⁻¹": -4.0}, {"change": "¹⁵N in place of ¹⁴N at N#3", "wavenumber_cm⁻¹": 1200, "shift_cm⁻¹": -8.5}], "by_method_cm⁻¹": {"r²SCAN": 1208, "HSE06": 1255, "PBEsol": 1198, "RPBE": 1189}, "methods'_range_as_%_of_their_mean": 5.5}, {"r²SCAN_wavenumber_cm⁻¹": 910, "degeneracy": 1, "lies": "1% above the host's phonon bands, but so near them that the longest longitudinal optical waves, which the cell lacks, may reach it", "shares_of_its_kinetic_energy": {"N#3": 0.32, "N#1": 0.23, "Si#2": 0.15}, "moves_for_a_longest_of_1": {"N#1": "-0.47 -0.26 0.66", "Si#2": "0.41 0.25 -0.09", "N#3": "-0.16 -0.08 -0.98", "N#4": "-0.05 -0.13 0.05", "N#5": "-0.10 0.00 0.05", "N#6": "-0.07 -0.07 0.05", "Al#8": "-0.12 0.09 0.08", "Al#9": "0.01 -0.16 0.07"}, "changes_of_bonds_with_those_moves": {"N#1–N#3": 1.04, "N#1–Si#2": 1.04, "N#1–Al#7": -0.77, "N#1–Al#8": -0.16, "N#1–Al#9": -0.12, "Si#2–N#4": -0.36, "Si#2–N#5": -0.3, "Si#2–N#6": 0.14}, "direction_of_N#1's_move": "39° from the c axis", "isotopes_in_r²SCAN": [{"change": "¹⁵N in place of ¹⁴N at N#1", "no_value": "It then mixes with other modes, or no longer counts as local."}, {"change": "³⁰Si in place of ²⁸Si at Si#2", "no_value": "It then mixes with other modes, or no longer counts as local."}, {"change": "¹⁵N in place of ¹⁴N at N#3", "no_value": "It then mixes with other modes, or no longer counts as local."}], "by_method_cm⁻¹": {"r²SCAN": 910, "HSE06": 917, "PBEsol": 891, "RPBE": 892}, "methods'_range_as_%_of_their_mean": 2.9}], "light_atoms_in_r²SCAN": [{"atom": "N#1", "neighbours_Å": {"N#3": 1.477, "Si#2": 1.654, "Al#7": 2.031, "Al#8": 2.093, "Al#9": 2.115}, "principal_axes": [{"axis": "-0.83 -0.48 -0.28", "force_constant_eV/Å²": 54.6, "own_wavenumber_cm⁻¹": 1030, "quartiles_cm⁻¹": [710, 1210, 1210]}, {"axis": "-0.25 -0.13 0.96", "force_constant_eV/Å²": 23.2, "own_wavenumber_cm⁻¹": 671, "quartiles_cm⁻¹": [500, 650, 820]}, {"axis": "-0.50 0.87 -0.01", "force_constant_eV/Å²": 5.49, "own_wavenumber_cm⁻¹": 327, "quartiles_cm⁻¹": [180, 220, 370]}]}, {"atom": "Si#2", "neighbours_Å": {"N#1": 1.654, "N#4": 1.764, "N#5": 1.764, "N#6": 1.774}, "principal_axes": [{"axis": "-0.85 -0.49 0.18", "force_constant_eV/Å²": 47.9, "own_wavenumber_cm⁻¹": 682, "quartiles_cm⁻¹": [360, 540, 910]}, {"axis": "-0.49 0.87 0.00", "force_constant_eV/Å²": 31.8, "own_wavenumber_cm⁻¹": 556, "quartiles_cm⁻¹": [340, 470, 720]}, {"axis": "0.16 0.09 0.98", "force_constant_eV/Å²": 29.9, "own_wavenumber_cm⁻¹": 540, "quartiles_cm⁻¹": [280, 490, 650]}]}], "bonds_by_method_Å": {"N#1–N#3": {"r²SCAN": 1.477, "HSE06": 1.458, "PBEsol": 1.468, "RPBE": 1.481}, "Si#2–N#1": {"r²SCAN": 1.654, "HSE06": 1.651, "PBEsol": 1.661, "RPBE": 1.661}}, "host_crystal": {"primitive_cell_Å": ["3.1071 0.0000 0.0000", "-1.5536 2.6908 0.0000", "0.0000 0.0000 4.9789"], "supercell_matrices": {"72 sites": [[-3, -1, -1], [3, 1, -1], [0, -3, 1]]}}, "run_times": ["r²SCAN relaxation, force constants and local modes, in VASP, in the small cell (73 atoms): 2,073 s on 16 vCPUs (AMD EPYC).", "HSE06 relaxation and displacements, in VASP, in the small cell (73 atoms): 717 s on 16 vCPUs (Intel Xeon).", "PBEsol relaxation and displacements, in VASP, in the small cell (73 atoms): 150 s on 16 vCPUs (Intel Xeon).", "RPBE relaxation and displacements, in VASP, in the small cell (73 atoms): 165 s on 16 vCPUs (AMD EPYC).", "r²SCAN single point at another spin, in VASP, in the small cell (73 atoms): 137 s on 16 vCPUs (Intel Xeon)."]}